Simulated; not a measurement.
{"formula": "K2NaAsO4", "space_group": "P2_1/m", "property": "band gap", "method": {"name": "HSE06, without phonons or spin–orbit coupling, but for the values that name the coupling", "program": "dft", "known_error": "In our tests on crystals other than halides to which it gave 4 to 6 eV, HSE06 missed 14 measured band gaps by 0.4 eV on average, nearly always too narrow, and 28 edges of absorption by as much, either way."}, "notes": ["Coordinates of k are in the reciprocal axes of the conventional cell."], "structure": {"cell": {"a": 5.877, "b": 5.889, "c": 7.556, "beta": 92.73}, "sites": [["K", "2e", 0.107, 0.25, 0.1707], ["K", "2e", 0.6852, 0.25, 0.4816], ["Na", "2e", 0.6135, 0.25, 0.9668], ["As", "2e", 0.188, 0.25, 0.7346], ["O", "2e", 0.2021, 0.25, 0.5119], ["O", "2e", 0.9159, 0.25, 0.7991], ["O", "4f", 0.3237, 0.0185, 0.8225]], "relaxed_in": "r²SCAN", "starting_structure": "a guess, made by putting other elements into another crystal's structure, and relaxing or resizing it with learned potentials"}, "values": {"band_gap_eV": 5.51, "gap_type": "direct", "valence_top_at": "Γ", "conduction_bottom_at": "Γ", "least_direct_gap_eV": 5.51, "band_gap_with_spin_orbit_eV": 5.51}, "ground_state": {"method": "r²SCAN", "program": "dft", "energy_above_hull_meV_per_atom": 0, "band_gap_eV": 4.42, "magnetic_order": "none"}, "notes_on_the_results": {"notes": ["The valence bands are as high at the zone-boundary point k = (0.5, 0, −0.5), to within 0.01 eV.", "Spin–orbit coupling doesn't change the gap in r²SCAN on this structure, and so is taken not to change HSE06's."]}, "run_times": {"this_property": ["HSE06 single point with band energies (16 atoms, 24 k-points, bands at 5 k-points): 21 s on 16 vCPUs (Intel Xeon).", "r²SCAN+SOC single point with band energies (16 atoms, 36 k-points, with a search for the band edges over many further k-points): 23 s on 16 vCPUs (Intel Xeon).", "Together these used 12 vCPU-minutes.", "Of these, the runs added for a study of the band edges with spin–orbit coupling (methods run: r²SCAN+SOC) used 6.1 vCPU-minutes.", "A calculation may also rest on runs that weren't added for it."]}}